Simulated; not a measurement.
{"formula": "Ag2PO4", "space_group": "Fddd", "property": "magnetic ground state among collinear orders", "method": {"name": "r²SCAN", "program": "dft", "known_error": "On oxides and halides that come out as metals without a U in our tests, it told rightly whether a magnet has a net moment or is an antiferromagnet in 25 of 44, and gave moments to 32 of 38 that have no magnetic order. Its competing phases and elements may have used any of our builds. Put on one zero, their energies agreed within 0.13 meV per atom in nine of ten, but about one magnetic run in fifty ended in another state."}, "notes": ["The moments are spins alone, and a site's is that within a sphere whose radius is about 0.4 of its atom's shortest bond.", "Without a U, r²SCAN can turn an insulating oxide or halide with moments into a metal.", "r²SCAN can give a metal moments that are too large, or that the real one lacks, and can choose the wrong order."], "caution": "Some of these results are doubtful; see the notes after them.", "values": {"magnetic_order": "ferromagnetic", "kind_of_order_is_decided_in_this_method": true, "net_moment_μB_per_formula_unit": 1.0, "magnetisation_T": 0.13, "site_moments_μB": {"Ag": 0.25, "O": 0.1}, "spin_polarisation_at_fermi_level_percent": -82, "whole_band_gap_of_the_insulating_spin_eV": 2.4, "list_of_orders": [{"order": "parallel spins", "energy_meV_per_magnetic_atom": 0}, {"order": "spins opposed in all of the Ag–Ag pairs at 3.14 Å and none at 3.57 Å", "energy_meV_per_magnetic_atom": 9.5}, {"order": "spins opposed in none of the Ag–Ag pairs at 3.14 Å and half at 3.57 Å", "energy_meV_per_magnetic_atom": 9.5}, {"order": "no moments", "energy_meV_per_magnetic_atom": 12.5}]}, "structure": {"origin_choice": 2, "cell": {"a": 5.705, "b": 10.519, "c": 11.965}, "sites": [["Ag", "16f", 0.125, 0.4369, 0.125], ["P", "8a", 0.125, 0.125, 0.125], ["O", "32h", 0.0272, 0.2873, 0.4493]], "relaxed_in": "r²SCAN", "starting_structure": "a guess, made by putting other elements into another crystal's structure, and relaxing or resizing it with learned potentials"}, "ground_state": {"method": "r²SCAN", "program": "dft", "energy_above_hull_meV_per_atom": 0}, "notes_on_the_results": {"notes": ["By their coarse meshes of k-points, the list's energies can be several meV off.", "The polarisation is averaged over about 0.1 eV, and is negative since it favours the minority spin.", "This is the lowest state found from ten collinear starts. The list's distances and energies, per Ag, are from rougher runs with fewer k-points, on the structure relaxed from parallel spins. With the two compared states relaxed and with the full k-points, the best other state lies 4.5 meV per Ag higher.", "The best other state, which lay at +12.5 meV per Ag in the rougher runs, has relaxed into a structure that differs from the ground state's by a strain of up to 2.8% and shifts of up to 0.04 Å. A start with parallel spins that is relaxed from there reaches no clearly lower form.", "It is a half-metal, with its gap in the majority spin. The polarisation's average reaches an edge of that gap, so the polarisation isn't a half-metal's 100% in the other spin, and the crystal may only be near one."]}}